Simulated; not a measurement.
{"reaction": "MoOCl4 + SiF(OSiH3)3 → Mo(OSi(OSiH3)3)Cl4F", "site": "SiF(OSiH3)3 stands for a fluoride. The surface is silica.", "what": "Addition across Mo=O. It breaks Si–F, and makes Mo–F and Si–O.", "about": "In area-selective deposition, unwanted growth often starts at a few sites or flaws of the surface that should stay bare. This is one first reaction at such a site, of a precursor, a fragment of one, an inhibitor, a co-reactant or a by-product. The second reactant is a small molecule that stands for one site of a surface, and its other groups only cap the bonds that would go on into the solid. It's free in the gas, so it lacks the solid's stiffness, crowding and neighbouring sites, and a cap that bends round and binds can set a value or a trend. Each molecule is taken as a monomer, though some dimerise, as many of Al's do. The entropies and rates are those of two free molecules, so they don't give a chance of sticking to a surface. The reaction was listed by rule, so the same pair may react faster in another way, and its molecules may never have been made. A complex may be held by a cap, and needn't be the lowest. Formulas show which atoms were joined at the start, and no multiple bonds.", "method": {"program": "PySCF 2.15.1, in Gaussian basis sets with density fitting. Elements beyond Kr have scalar-relativistic core potentials, and lighter ones no relativity.", "search": "The learned potential OrbMol-v2 searched each molecule's shapes, conformers and spins. It sought the path from random guesses with the bonds half made, and by drawing the free molecules together, and followed each saddle down on both sides. Isomers of one complex are taken to interconvert freely.", "structures": "The lowest few forms of each molecule and the lowest path's saddles were relaxed in ωB97X-D3(BJ), in def2-TZVP with def2-SVP on C and H. So were that path's intermediates, and the reactants' complex and the deepest one where the potential binds them by over 34 kJ/mol, in one whole spin. That functional also gave the harmonic vibrations (by finite differences), the dipoles, the Mayer bond orders and the Hirshfeld charges, whose free atoms are spherical, spin-restricted Hartree–Fock ones.", "energies": "Single points on those structures in def2-TZVPD, with no counterpoise correction. ωB97M-V is the main method, and each molecule has the spin that is lowest in it. Open shells are unrestricted, and so is a singlet saddle, pair's complex or molecule with a partly filled d shell, where ωB97X-D3(BJ) finds that lower. Those states were tested for stability only in that functional, from which the others start. The d⁰ molecules of Cr, Ru and Os were tested too, unless a doubt says otherwise, but are taken as open shells only where all four functionals prefer that by 8 kJ/mol or more, since exact exchange favours it. Other singlet molecules are restricted and untested. r²SCAN has no exact exchange, and usually puts barriers too low. Spin–orbit coupling is left out, but for the levels of free O, OH and halogen atoms, which are from separate first-order PBE0 runs in our DFT code.", "thermal_terms": "Ideal gases at 1 bar, of rigid rotors with unscaled harmonic vibrations, each in one conformer. The entropy of modes under about 100 cm⁻¹ is damped by Grimme's formula. All the methods share these terms.", "rates": "Transition-state theory from the free reactants over each saddle, with Eckart's tunnelling. That is in series with their meeting, as hard spheres 5 Å across, and with the products' parting, by detailed balance with such a meeting (or for a single product, with its falling apart at kT/h). They're forward rates, in the limit of high pressure, with any complex in a steady state. An error of 10 kJ/mol changes one eightfold at 300 °C. The shared entropies' error can be tenfold too, and isn't in the spread."}, "known_errors": ["Against measurements on small molecules, ωB97M-V missed three of our five marks. Its reaction enthalpies are off by 7 kJ/mol on average (8%) in 27 cases with no transition metal, which passed, and by 20 (24%) in 14 with one, which missed. Its 16 rates of abstraction are off threefold on average, which passed. Its 12 other rates are off twentyfold, and their changes between like cases by 106%, which missed. The worst are its only two of transition metals: Ti(NMe2)4 with NH3 is ten million times too slow, for no known reason, and Fe(CO)4 with H2, which changes spin, 20,000 times too fast. Its 20 activation energies are off by 7 kJ/mol (42%), which missed. In that order CCSD(T), which lacks that Ti case, is off by 6%, 16%, elevenfold, eightfold and 21%. Four more cases have no calculated rate. Nearly all the rates are of silanes and germanes, and none is of Mo, W, Ru, Rh or Ir, nor of an exchange between centres, a silylation, an addition to an oxo or a transfer of O.", "In 47 random cases with a rate, most of them small, a separate search from other random starts gave one over ten times higher in 1 (2%), by 300,000 times, and over ten times lower in 2.", "DFT refines only the potential's lowest saddle for a stage, unless that fails. ", "No site's model was checked against a measurement on a surface. So a small difference between two sites may be chance."], "molecules": {"MoOCl4": {"spin": "singlet", "charges_e": ["Mo +0.82"], "dipole_D": 0.01, "symmetry_number": 4}, "SiF(OSiH3)3": {"spin": "singlet", "reacting_bonds": ["Si–F 1.58 Å, order 1.22"], "charges_e": ["Si +0.63"], "dipole_D": 2.32, "symmetry_number": 3}, "Mo(OSi(OSiH3)3)Cl4F": {"spin": "singlet", "reacting_bonds": ["Mo–F 1.84 Å, order 0.97", "Si–O 1.69 Å, order 0.86"], "charges_e": ["Mo +0.86", "Si +0.63"], "dipole_D": 3.18, "symmetry_number": 1}}, "the_parted_bond_in_the_product": "Si–F 5.04 Å, order 0.00", "reaction_enthalpy_at_298_K_kJ_mol": {"ωB97M-V": 61.0, "PW6B95-D3(BJ)": 41.4, "PBE0-D3(BJ)": 45.5, "r²SCAN-D4": 29.8, "range": "31.2 kJ/mol, 70% of their mean size", "signs": "agree"}, "of_which_zero_point_kJ_mol": 4.0, "reaction_entropy_at_298_K_J_mol_K": -183.4, "ωB97M-V_reaction_free_energy_at_1_bar_kJ_mol": {"100 °C": 130.2, "200 °C": 149.3, "300 °C": 168.3, "400 °C": 187.2}, "paths": [{"whole_spin": "singlet", "tries": 176, "path": "The lowest found. A lower one may exist.", "stages": [{"saddle_between": "the reactants' complex and the product, by descents in DFT", "imaginary_mode_cm-1": "105i", "enthalpy_over_the_free_reactants_at_298_K_kJ_mol": {"ωB97M-V": 123.8, "PW6B95-D3(BJ)": 108.8, "PBE0-D3(BJ)": 117.6, "r²SCAN-D4": 103.7, "range": "20.1 kJ/mol, 18% of their mean size", "signs": "agree"}, "of_which_zero_point_kJ_mol": 3.6, "entropy_at_298_K_J_mol_K": -210.8, "parting": ["Si–F 1.86 Å, order 0.55"], "forming": ["Mo–F 2.15 Å, order 0.32", "Si–O 1.90 Å, order 0.57"], "charge_on_the_first_reactants_atoms_e": 0.15, "structure_Å": "Mo 0.00 0.00 0.00; Cl -0.06 1.56 1.66; Cl 1.90 -0.73 1.02; Cl 0.26 -1.79 -1.37; Cl 0.67 1.44 -1.52; O -1.71 -0.06 -0.10; F -0.79 -1.36 1.45; Si -2.62 -1.18 1.14; O -2.73 -2.57 0.34; Si -2.07 -4.07 0.22; H -0.72 -4.10 0.83; H -2.95 -5.04 0.93; H -1.99 -4.43 -1.21; O -2.80 -1.23 2.76; Si -1.89 -1.71 4.05; H -2.80 -1.76 5.22; H -0.80 -0.75 4.30; H -1.33 -3.07 3.81; O -3.95 -0.30 0.77; Si -5.23 0.13 1.70; H -6.21 0.79 0.81; H -4.82 1.08 2.76; H -5.86 -1.06 2.33"}]}], "rates": {"°C": [100, 200, 300, 400], "log10_rate_constant_cm3_per_molecule_and_s": {"ωB97M-V": [-34.8, -30.9, -28.4, -26.6], "PW6B95-D3(BJ)": [-32.7, -29.3, -27.0, -25.4], "PBE0-D3(BJ)": [-33.9, -30.3, -27.8, -26.1], "r²SCAN-D4": [-32.0, -28.7, -26.6, -25.0], "range": [2.8, 2.2, 1.8, 1.6]}, "ωB97M-V_log10_chance_per_collision": [-25.1, -21.3, -18.8, -17.0], "ωB97M-V_limited_at_300_°C_by": "a saddle", "ωB97M-V_tunnelling_factor_at_the_highest_saddle": [1.0, 1.0, 1.0, 1.0]}, "run_times": ["search over shapes, conformers and spins, with the learned potential OrbMol-v2, 3 runs (6 to 23 atoms): 31 to 189 s each on 4 vCPUs (AMD EPYC, Intel Xeon).", "ωB97X-D3(BJ) relaxations and vibrations, and single points in four functionals, in PySCF (6 atoms): 326 s on 8 vCPUs (AMD EPYC).", "ωB97X-D3(BJ) relaxations and vibrations, and single points in four functionals, in PySCF (17 atoms): 857 s on 16 vCPUs (AMD EPYC).", "ωB97X-D3(BJ) relaxations and vibrations, and single points in four functionals, in PySCF (23 atoms): 6,761 s on 32 vCPUs (AMD EPYC).", "search for a reaction's path, with the learned potential OrbMol-v2, 2 runs (23 atoms): 914 to 1,133 s each on 16 vCPUs (AMD EPYC).", "ωB97X-D3(BJ) saddle search and vibrations, and single points in four functionals, in PySCF (23 atoms): 12,956 s on 32 vCPUs (AMD EPYC)."]}